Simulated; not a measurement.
{"formula": "MnPd3Cu2", "space_group": "P-3m1", "property": "magnetic ground state among collinear orders", "method": {"name": "r²SCAN", "program": "dft", "known_error": "On metals of V to Ni other than oxides and halides in our tests, it told rightly whether a magnet has a net moment or is an antiferromagnet in 82 of 96, made strong magnets' net moments 14% too large on average, and gave moments to 13 of 22 that have no magnetic order. Its competing phases and elements may have used any of our builds. Put on one zero, their energies agreed within 0.13 meV per atom in nine of ten, but about one magnetic run in fifty ended in another state."}, "notes": ["The moments are spins alone, and a site's is that within a sphere whose radius is about 0.4 of its atom's shortest bond.", "A label such as Pd1 counts that element's sites, in the structure's order.", "Moments that are too large can reverse the polarisation's sign, as they do in iron.", "In our tests r²SCAN made most magnetic metals' net moments too large, a few by over half. A weak moment can be several times too large, and even a large one may not be real."], "caution": "Some of these results are doubtful; see the notes after them.", "structure": {"cell": {"a": 4.27, "c": 5.226}, "sites": [["Mn", "1a", 0, 0, 0], ["Pd", "1b", 0, 0, 0.5], ["Pd", "2d", "1/3", "2/3", 0.1746], ["Cu", "2d", "1/3", "2/3", 0.669]], "relaxed_in": "r²SCAN", "starting_structure": "a guess, made by putting other elements into another crystal's structure, and relaxing or resizing it with learned potentials"}, "values": {"magnetic_order": "ferromagnetic", "kind_of_order_is_decided_in_this_method": false, "net_moment_μB_per_formula_unit": 4.77, "magnetisation_T": 0.67, "site_moments_μB": {"Mn": 4.13, "Pd1": 0.15, "Pd2": 0.15, "Cu": 0.03}, "spin_polarisation_at_fermi_level_percent": -26, "list_of_orders": [{"order": "parallel spins", "energy_meV_per_magnetic_atom": 0}, {"order": "spins opposed in 1/3 of the Mn–Mn pairs at 4.27 Å, half at 5.23 Å and 2/3 at 7.40 Å", "energy_meV_per_magnetic_atom": 6.1}, {"order": "spins opposed in 2/3 of the Mn–Mn pairs at 4.27 Å, none at 5.23 Å and 1/3 at 7.40 Å", "energy_meV_per_magnetic_atom": 10.2}, {"order": "spins opposed in 2/3 of the Mn–Mn pairs at 4.27 Å, all at 5.23 Å and 1/3 at 7.40 Å", "energy_meV_per_magnetic_atom": 10.7}]}, "ground_state": {"method": "r²SCAN", "program": "dft", "energy_above_hull_meV_per_atom": 1}, "notes_on_the_results": {"notes": ["By their coarse meshes of k-points, the list's energies can be several meV off.", "The polarisation is averaged over about 0.1 eV, and is negative since it favours the minority spin.", "The magnetic order is undecided, since the lowest states are too close to rank with confidence. One of them has opposed spins and no net moment, and the values are for another.", "This is the lowest state found from seven collinear starts. The list's distances and energies, per Mn, are from rougher runs with fewer k-points, on the structure relaxed from parallel spins. With the full k-points, and relaxed only where that promised a gain, the best other state lies 0.7 meV per Mn higher. The list leaves out further states, from +11.6 up."]}}